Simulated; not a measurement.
{"material": "P6₃/mmc AuSn(10-10) on Pca2₁ Bi₂MoO₆(110)", "family": "metals on semiconductors and insulators", "design": {"substrate": "Bi2MoO6", "film": "AuSn", "fit": 1}, "method": "One abrupt interface between two stoichiometric slabs in vacuum, at 0 K, with the film strained to the substrate. Indices are on the axes of each space group's standard setting. Each crystal was relaxed beforehand in r²SCAN+rVV10 in VASP. The learned potential PET-MAD ranked its faces and endings, and with D3 chose the arrangement, and but for magnetic metals and some other magnets set the film's thinning and inner displacements and each slab's far face, which DFT holds as they are. r²SCAN+rVV10 in our DFT code (PAW, 480 eV, dipole correction) relaxed up to 6 Å on each side of the interface, and the same atoms of each slab alone, for up to three pairs of endings. The values are those of the pair with the highest work of separation less the cost of its two cuts, which is the potential's less what the bare slabs gain in DFT. Band edges are those of the unstrained bulk crystals in HSE06, plus any spin–orbit shift from r²SCAN in VASP, lined up by the atoms' potentials in each slab's middle, and followed to the interface along any field there.", "check_against_measurements": {"summary": "The barriers were compared with published measurements on 249 pairs, whatever face was measured and with a pair's two barriers related by its measured gap, and were 0.45 eV off for electrons and 0.53 for holes (root mean square), with the largest misses on wide gaps. Their differences between two substrates under one metal beat predicting none, though for electrons only narrowly without the gaps of over 5 eV, but those between two metals on one substrate didn't: they were 0.44 eV off against 0.38, though 70% of those measured at 0.2 eV or more had the right sign. The works were compared with those of 62 pairs, mostly from liquid drops on ceramics or glass and then raised by 28% (the median by which the solid metals' calculated surface energies exceed their liquids' measured surface tensions), and were 0.76 J/m² too high on average, most of all on nitrides, SiC and diamond, and their differences were worse than predicting none (1.04 against 0.54 J/m²). The dipole is unchecked. Where two metals' barriers were calculated to differ by 0.65 eV or more, the measured difference was typically a third of that, so a ranking of metals is the calculation's, and may not hold in real contacts. The 25 electron barriers that were calculated at 0.6 eV or less, with 1.5 eV or more for holes, were 0.5 eV too low on average. About a fifth of the library was added after this comparison: most of its magnets, ordered alloys and semimetals, every crystal of over 24 atoms, and those with Pr, Nd or a noble gas. Eleven electron barriers with those metals, seven of them Cr's, were then 0.77 eV off, or 0.43 without Cr on BN, which was 2.2 eV too low. Three more were stopped unfinished.", "properties": {"electron barrier": {"bar": "missed, with an error in a change of substrate of 0.63 eV, against a bar of 0.40 and 1.31 for predicting no change", "least_change_taken_as_resolved": "0.65 eV"}, "hole barrier": {"bar": "missed, with an error in a change of substrate of 0.80 eV, against a bar of 0.40 and 1.71 for predicting no change", "least_change_taken_as_resolved": "0.8 eV"}}, "failed": {"a barrier's change between two metals on one substrate": "an error of 0.44 eV, against a bar of 0.40 and 0.38 for predicting no change", "work of separation": "an error in a change of 1.04 J/m², against a bar of 0.45 and 0.54 for predicting no change"}}, "known_limit": "Against measurements of liquid metals on crystals with a gap, this method's works of separation did worse than predicting no change. They are those of ideal, clean faces, and can be many times the measured ones, above all on diamond, SiC and nitrides.", "warnings": ["Only those faces of Bi₂MoO₆ that have small cells were tried, so it may have one of lower energy.", "Nothing tests how far the two crystals would react in time, or whether this interface could be grown. Other faces, endings or oxygen contents can give very different values."], "caution": "Some of these results are doubtful; see the notes after them.", "substrate": {"formula": "Bi2MoO6", "space_group": "Pca2_1", "lattice_lengths_A": [5.474, 16.184, 5.473], "face": "(110)", "cells_in_the_ending": 1, "outer_planes_before_relaxing": "Bi₂O₃, O₃ at 0.9 Å, Mo₂O₃ at 1.1 Å, Bi₂O₂ at 2.0 Å", "on_the_relaxed_bare_face": "each element's outermost atom lies at a depth of 0.0 Å for O, 0.6 Å for Bi and 1.3 Å for Mo", "hse06_gap_eV": 3.05, "r2scan_rvv10_gap_without_spin_orbit_coupling_eV": 2.25, "spin_orbit_coupling_included": true, "bare_ionisation_energy_eV": 6.97, "bare_electron_affinity_eV": 3.92}, "film": {"formula": "AuSn", "space_group": "P6_3/mmc", "lattice_lengths_A": [4.334, 4.334, 5.586], "face": "(10-10)", "cells_in_the_ending": 1, "outer_planes_before_relaxing": "Sn, Au₂ at 1.3 Å, Sn at 2.5 Å", "on_the_relaxed_bare_face": "each element's outermost atom lies at a depth of 0.0 Å for Sn and 1.2 Å for Au", "note": "The lattice lengths are the unstrained crystal's, and the bare levels the strained film's.", "bare_work_function_eV": 4.31}, "fit": "4 cells of AuSn(10-10) on 1 of Bi₂MoO₆(110), with [0001] along [001], in 93.5 Å² and 208 atoms; the film is strained by −1.5% and −2.0% in the plane and +2.2% along its normal", "values": {"electron_barrier_eV": 0.07, "hole_barrier_eV": 2.98, "work_of_separation_J_per_m2": 0.58, "shortest_distance_across_A": 2.12, "interface_dipole_eV": 0.32}, "standard_errors": {"electron_barrier_eV": 0.2, "hole_barrier_eV": 0.2, "interface_dipole_eV": 0.2}, "definitions": {"electron_barrier_eV": "The substrate's conduction edge less the Fermi level.", "hole_barrier_eV": "The Fermi level less the substrate's valence edge.", "work_of_separation_J_per_m2": "The energy to part the interface into two relaxed slabs, with the film still strained.", "shortest_distance_across_A": "The shortest distance between an atom of the substrate and one of the film.", "interface_dipole_eV": "How far joining raises the film's levels against the substrate's, from where a common vacuum level puts them.", "standard_errors": "Rough allowances for tied endings, a field in a slab, charge in r²SCAN's bands or a semimetal's gap on the k-mesh. They aren't statistical, and leave out the method's own error."}, "search": ["the learned potential PET-MAD, with D3's dispersion, relaxed 32 placings of 2 pairs of endings, and has a work of separation of 0.78 J/m² for this one", "Bi₂MoO₆ ends, before relaxing and in one cell of its face, in Bi₂O₃, O₃ at 0.9 Å, Mo₂O₃ at 1.1 Å, Bi₂O₂ at 2.0 Å", "AuSn ends, before relaxing and in one cell of its face, in Sn, Au₂ at 1.3 Å, Sn at 2.5 Å"], "other_endings": ["in the same DFT with Bi₂MoO₆ ending in O₂, Bi₂O at 0.7 Å, Mo₂O₅ at 1.6 Å, O at 1.9 Å (the cut goes through a plane of Bi₂O₃, and leaves it partly filled, with O₂), which ranks 0.03 J/m² behind: electron barrier 0.17 eV, hole barrier 2.88 eV, dipole +0.03 eV and work of separation 0.56 J/m², with a bare ionisation energy of 7.16 eV for Bi₂MoO₆ and Sn–O nearest across (its joined cell's furthest atom, of O, moved 1.12 Å; less sure, for charge in r²SCAN's own bands)"], "bonding": "shortest distance across 2.12 Å (Sn–O, the film's atom first); contacts within 1.17 times their covalent radii and 0.7 Å of both atoms' shortest: Sn–O 7.5 per nm² at 2.12–2.38 Å, Au–Bi 4.3 per nm² at 2.91–3.10 Å", "structure": {"cell_A": [[5.473, 0.0, 0.0], [0.0, 17.085, 0.0], [0.0, 0.0, 50.4]], "symbols": "O Bi O O Bi O O O O Mo Mo O O Bi O Bi O O O O Bi O Bi O O Mo Mo O O O O Bi O O Bi O O Bi O O Bi O O O O Mo Mo O O Bi O Bi O O O O Bi O Bi O O Mo Mo O O O O Bi O O Bi O O Bi O O Bi O O O O Mo Mo O O Bi O Bi O O O O Bi O Bi O O Mo Mo O O O O Bi O O Bi O O Bi O O Bi O O O O Mo Mo O O Bi O Bi O O O O Bi O Bi O O Mo Mo O O O O Bi O O Bi O Sn Au Au Sn Sn Au Au Sn Sn Au Au Sn Sn Au Au Sn Sn Au Au Sn Sn Au Au Sn Sn Au Au Sn Sn Au Au Sn Sn Au Au Sn Sn Au Au Sn Sn Au Au Sn Sn Au Au Sn Sn Au Au Sn Sn Au Au Sn Sn Au Au Sn Sn Au Au Sn", "substrate_atoms": 144, "positions_from_the_learned_potential_A": [[3.95, 1.25, 7.67], [2.6, 7.65, 7.92], [0.7, 9.06, 7.33], [3.9, 10.59, 7.83], [2.86, 15.9, 7.99], [0.78, 16.94, 8.37], [4.26, 14.31, 8.62], [1.36, 6.09, 8.56], [1.61, 14.32, 8.72], [5.38, 1.45, 8.64], [5.33, 9.98, 8.59], [3.96, 6.14, 8.78], [0.59, 2.97, 8.14], [2.7, 4.42, 9.3], [0.62, 11.4, 9.39], [2.9, 12.71, 9.49], [1.98, 8.91, 9.58], [1.85, 1.68, 10.06], [4.66, 8.85, 9.84], [4.66, 1.55, 10.3], [0.11, 15.01, 10.16], [3.3, 16.39, 10.03], [5.4, 6.49, 10.38], [3.24, 7.25, 11.23], [1.55, 4.79, 11.08], [2.8, 0.76, 11.17], [2.84, 9.03, 11.2], [4.36, 13.39, 11.16], [4.23, 4.69, 11.11], [1.62, 13.36, 11.25], [3.43, 10.75, 11.28], [0.11, 11.79, 12.01], [1.58, 17.01, 12.13], [3.25, 2.13, 12.29], [5.46, 3.14, 12.19], [1.46, 9.11, 12.29], [4.28, 16.8, 12.65], [2.75, 5.55, 12.81], [0.51, 6.68, 12.9], [4.2, 8.82, 12.92], [2.81, 14.09, 13.01], [0.6, 14.98, 13.53], [4.35, 12.48, 13.77], [1.55, 3.98, 13.77], [1.61, 12.45, 13.84], [0.1, 16.74, 13.85], [0.1, 8.21, 13.86], [4.28, 3.95, 13.87], [0.51, 1.45, 14.02], [2.75, 2.34, 14.59], [0.6, 9.81, 14.67], [2.81, 10.82, 14.79], [2.03, 7.6, 14.8], [2.03, 16.65, 14.97], [4.77, 7.45, 15.25], [4.77, 16.5, 15.42], [0.08, 13.28, 15.42], [3.34, 14.29, 15.55], [0.02, 4.67, 15.62], [3.25, 5.56, 16.2], [1.55, 3.07, 16.35], [2.84, 15.89, 16.36], [2.84, 7.36, 16.36], [4.35, 11.65, 16.38], [4.28, 3.03, 16.45], [1.61, 11.63, 16.45], [3.34, 9.12, 16.69], [0.08, 10.01, 17.21], [1.47, 15.28, 17.29], [3.25, 0.34, 17.32], [0.02, 1.39, 17.4], [1.47, 7.28, 17.47], [4.2, 15.07, 17.93], [2.75, 3.87, 18.0], [0.51, 4.92, 18.08], [4.2, 7.06, 18.11], [2.81, 12.34, 18.2], [0.6, 13.22, 18.71], [4.35, 10.72, 18.95], [1.55, 2.23, 18.96], [1.61, 10.7, 19.03], [0.1, 14.98, 19.04], [0.1, 6.46, 19.05], [4.28, 2.2, 19.05], [0.51, 16.78, 19.21], [2.75, 0.59, 19.78], [0.6, 8.05, 19.85], [2.81, 9.07, 19.98], [2.03, 5.85, 19.98], [2.03, 14.9, 20.15], [4.77, 5.7, 20.43], [4.77, 14.74, 20.6], [0.08, 11.52, 20.61], [3.34, 12.54, 20.73], [0.02, 2.92, 20.81], [3.25, 3.81, 21.38], [1.55, 1.31, 21.54], [2.84, 14.14, 21.54], [2.84, 5.61, 21.55], [4.35, 9.9, 21.56], [4.28, 1.28, 21.63], [1.61, 9.87, 21.64], [3.34, 7.37, 21.87], [0.03, 8.18, 22.27], [1.5, 13.47, 22.5], [3.2, 15.68, 22.61], [5.46, 16.74, 22.55], [1.47, 5.56, 22.67], [4.28, 13.29, 23.05], [2.73, 2.19, 23.1], [0.53, 3.17, 23.23], [4.24, 5.37, 23.28], [2.82, 10.56, 23.29], [0.66, 11.41, 24.03], [4.37, 8.9, 24.18], [1.53, 0.51, 24.22], [1.7, 8.9, 24.26], [0.15, 13.24, 24.19], [0.13, 4.72, 24.2], [4.31, 0.42, 24.31], [0.55, 15.06, 24.36], [2.72, 15.91, 24.87], [0.68, 6.25, 25.11], [2.88, 7.37, 25.2], [2.13, 4.07, 25.0], [2.11, 13.27, 25.26], [4.75, 3.89, 25.52], [4.76, 13.03, 25.7], [0.17, 9.78, 25.73], [3.42, 10.74, 26.02], [0.05, 1.14, 25.94], [3.34, 2.0, 26.82], [1.56, 16.71, 26.96], [2.79, 12.32, 26.6], [2.74, 3.69, 26.63], [4.41, 8.1, 26.96], [4.34, 16.67, 27.05], [1.74, 8.14, 26.97], [3.52, 5.07, 27.54], [0.3, 6.53, 27.68], [1.37, 11.79, 27.45], [3.55, 13.37, 27.9], [0.2, 15.06, 27.8], [1.26, 3.59, 27.52], [0.48, 15.42, 43.07], [4.58, 0.47, 41.86], [1.85, 0.48, 41.85], [3.22, 2.61, 40.66], [0.48, 0.47, 39.35], [4.58, 15.42, 38.11], [1.85, 15.42, 38.11], [3.21, 0.47, 36.79], [0.48, 15.42, 35.59], [4.57, 0.46, 34.31], [1.83, 0.47, 34.3], [3.21, 2.58, 33.01], [0.48, 0.44, 31.82], [4.46, 15.69, 30.35], [1.71, 15.42, 30.38], [2.9, 0.34, 28.46], [0.48, 2.61, 43.07], [4.58, 4.74, 41.86], [1.85, 4.75, 41.85], [3.22, 6.88, 40.66], [0.48, 4.74, 39.35], [4.58, 2.6, 38.11], [1.85, 2.61, 38.11], [3.21, 4.74, 36.79], [0.48, 2.61, 35.59], [4.61, 4.75, 34.27], [1.88, 4.75, 34.32], [3.25, 6.89, 32.93], [0.61, 4.77, 31.79], [4.79, 2.61, 30.64], [2.03, 2.27, 30.38], [3.26, 4.69, 29.73], [0.48, 6.88, 43.07], [4.58, 9.02, 41.86], [1.85, 9.02, 41.85], [3.22, 11.15, 40.66], [0.48, 9.01, 39.35], [4.58, 6.88, 38.11], [1.85, 6.88, 38.11], [3.21, 9.01, 36.79], [0.48, 6.88, 35.59], [4.59, 9.01, 34.31], [1.85, 8.99, 34.3], [3.21, 11.12, 33.02], [0.49, 8.92, 31.81], [4.6, 6.97, 30.42], [1.84, 6.93, 30.32], [3.1, 8.77, 28.6], [0.48, 11.15, 43.07], [4.58, 13.29, 41.86], [1.85, 13.29, 41.85], [3.22, 15.42, 40.66], [0.48, 13.28, 39.35], [4.58, 11.15, 38.11], [1.85, 11.15, 38.11], [3.21, 13.28, 36.79], [0.48, 11.15, 35.59], [4.55, 13.31, 34.3], [1.82, 13.29, 34.27], [3.16, 15.47, 32.92], [0.33, 13.3, 31.77], [4.31, 10.65, 30.38], [1.56, 11.11, 30.62], [3.22, 13.18, 29.97]], "relaxed_positions_A": [[3.95, 1.25, 7.67], [2.6, 7.65, 7.92], [0.7, 9.06, 7.33], [3.9, 10.59, 7.83], [2.86, 15.9, 7.99], [0.78, 16.94, 8.37], [4.26, 14.31, 8.62], [1.36, 6.09, 8.56], [1.61, 14.32, 8.72], [5.38, 1.45, 8.64], [5.33, 9.98, 8.59], [3.96, 6.14, 8.78], [0.59, 2.97, 8.14], [2.7, 4.42, 9.3], [0.62, 11.4, 9.39], [2.9, 12.71, 9.49], [1.98, 8.91, 9.58], [1.85, 1.68, 10.06], [4.66, 8.85, 9.84], [4.66, 1.55, 10.3], [0.11, 15.01, 10.16], [3.3, 16.39, 10.03], [5.4, 6.49, 10.38], [3.24, 7.25, 11.23], [1.55, 4.79, 11.08], [2.8, 0.76, 11.17], [2.84, 9.03, 11.2], [4.36, 13.39, 11.16], [4.23, 4.69, 11.11], [1.62, 13.36, 11.25], [3.43, 10.75, 11.28], [0.11, 11.79, 12.01], [1.58, 17.01, 12.13], [3.25, 2.13, 12.29], [5.46, 3.14, 12.19], [1.46, 9.11, 12.29], [4.28, 16.8, 12.65], [2.75, 5.55, 12.81], [0.51, 6.68, 12.9], [4.2, 8.82, 12.92], [2.81, 14.09, 13.01], [0.6, 14.98, 13.53], [4.35, 12.48, 13.77], [1.55, 3.98, 13.77], [1.61, 12.45, 13.84], [0.1, 16.74, 13.85], [0.1, 8.21, 13.86], [4.28, 3.95, 13.87], [0.51, 1.45, 14.02], [2.75, 2.34, 14.59], [0.6, 9.81, 14.67], [2.81, 10.82, 14.79], [2.03, 7.6, 14.8], [2.03, 16.65, 14.97], [4.77, 7.45, 15.25], [4.77, 16.5, 15.42], [0.08, 13.28, 15.42], [3.34, 14.29, 15.55], [0.02, 4.67, 15.62], [3.25, 5.56, 16.2], [1.55, 3.07, 16.35], [2.84, 15.89, 16.36], [2.84, 7.36, 16.36], [4.35, 11.65, 16.38], [4.28, 3.03, 16.45], [1.61, 11.63, 16.45], [3.34, 9.12, 16.69], [0.08, 10.01, 17.21], [1.47, 15.28, 17.29], [3.25, 0.34, 17.32], [0.02, 1.39, 17.4], [1.47, 7.28, 17.47], [4.2, 15.07, 17.93], [2.75, 3.87, 18.0], [0.51, 4.92, 18.08], [4.2, 7.06, 18.11], [2.81, 12.34, 18.2], [0.6, 13.22, 18.71], [4.35, 10.72, 18.95], [1.55, 2.23, 18.96], [1.61, 10.7, 19.03], [0.1, 14.98, 19.04], [0.1, 6.46, 19.05], [4.28, 2.2, 19.05], [0.51, 16.78, 19.21], [2.75, 0.59, 19.78], [0.6, 8.05, 19.85], [2.81, 9.07, 19.98], [2.03, 5.85, 19.98], [2.03, 14.9, 20.15], [4.77, 5.7, 20.43], [4.77, 14.74, 20.6], [0.08, 11.52, 20.61], [3.34, 12.54, 20.73], [0.02, 2.92, 20.81], [3.25, 3.81, 21.38], [1.55, 1.31, 21.54], [2.84, 14.14, 21.54], [2.84, 5.61, 21.55], [4.35, 9.9, 21.56], [4.28, 1.28, 21.63], [1.61, 9.87, 21.64], [3.34, 7.37, 21.87], [0.02, 8.2, 22.35], [1.45, 13.51, 22.45], [3.21, 15.68, 22.59], [5.46, 16.75, 22.6], [1.43, 5.55, 22.62], [4.23, 13.31, 23.06], [2.72, 2.19, 23.12], [0.52, 3.18, 23.19], [4.19, 5.35, 23.28], [2.8, 10.56, 23.34], [0.65, 11.43, 23.95], [4.37, 8.9, 24.2], [1.53, 0.51, 24.21], [1.67, 8.9, 24.25], [0.14, 13.23, 24.16], [0.12, 4.73, 24.18], [4.31, 0.45, 24.32], [0.55, 15.06, 24.37], [2.7, 15.91, 24.9], [0.66, 6.28, 25.02], [2.83, 7.35, 25.22], [2.09, 4.07, 24.99], [2.1, 13.25, 25.24], [4.75, 3.89, 25.5], [4.77, 13.02, 25.69], [0.14, 9.72, 25.82], [3.4, 10.73, 26.04], [0.03, 1.16, 25.98], [3.37, 1.99, 26.78], [1.58, 16.67, 26.92], [2.78, 12.33, 26.61], [2.77, 3.71, 26.59], [4.41, 8.09, 26.95], [4.37, 16.67, 27.06], [1.71, 8.15, 26.95], [3.49, 5.13, 27.51], [0.28, 6.47, 27.75], [1.36, 11.83, 27.46], [3.53, 13.42, 27.88], [0.2, 15.04, 27.77], [1.33, 3.59, 27.55], [0.45, 15.41, 43.06], [4.55, 0.46, 41.85], [1.82, 0.46, 41.84], [3.19, 2.6, 40.65], [0.45, 0.46, 39.34], [4.55, 15.4, 38.1], [1.82, 15.4, 38.1], [3.18, 0.45, 36.79], [0.45, 15.41, 35.58], [4.54, 0.46, 34.31], [1.8, 0.45, 34.29], [3.15, 2.56, 32.96], [0.42, 0.46, 31.82], [4.42, 15.75, 30.29], [1.68, 15.44, 30.37], [2.89, 0.36, 28.45], [0.45, 2.6, 43.06], [4.55, 4.73, 41.85], [1.82, 4.73, 41.84], [3.19, 6.87, 40.65], [0.45, 4.73, 39.34], [4.55, 2.59, 38.1], [1.82, 2.59, 38.1], [3.18, 4.72, 36.79], [0.45, 2.59, 35.58], [4.58, 4.72, 34.26], [1.85, 4.74, 34.29], [3.24, 6.89, 32.92], [0.55, 4.78, 31.78], [4.73, 2.63, 30.61], [1.97, 2.24, 30.33], [3.17, 4.7, 29.69], [0.45, 6.87, 43.06], [4.55, 9.0, 41.85], [1.82, 9.0, 41.84], [3.19, 11.14, 40.65], [0.45, 9.0, 39.34], [4.55, 6.86, 38.1], [1.82, 6.86, 38.1], [3.18, 9.0, 36.79], [0.45, 6.86, 35.58], [4.56, 8.99, 34.3], [1.82, 9.0, 34.3], [3.21, 11.08, 32.96], [0.46, 8.96, 31.82], [4.62, 6.95, 30.38], [1.86, 7.02, 30.35], [3.11, 8.8, 28.6], [0.45, 11.14, 43.06], [4.55, 13.27, 41.85], [1.82, 13.27, 41.84], [3.19, 15.41, 40.65], [0.45, 13.27, 39.34], [4.55, 11.13, 38.1], [1.82, 11.13, 38.1], [3.18, 13.27, 36.79], [0.45, 11.13, 35.58], [4.51, 13.29, 34.27], [1.79, 13.25, 34.24], [3.13, 15.47, 32.91], [0.31, 13.31, 31.77], [4.36, 10.66, 30.23], [1.58, 11.13, 30.63], [3.25, 13.2, 29.97]], "largest_force_eV_per_A": 0.054}, "notes_on_the_results": {"warnings": ["The Fermi level has reached r²SCAN's own conduction band, whose carriers hold it back, so the barriers are less sure. The edges are read just behind the relaxed atoms."]}, "run_times": ["structure search with the learned potential PET-MAD and D3 (208 atoms): 972 s on 16 vCPUs (AMD EPYC).", "r²SCAN+rVV10 potentials and edges of a bulk crystal in our DFT code (36 atoms): 11 s on 16 vCPUs (AMD EPYC).", "HSE06 band edges of a bulk crystal in our DFT code (36 atoms): 47 s on 60 vCPUs (AMD EPYC).", "r²SCAN+rVV10 relaxation of a slab in our DFT code, 5 runs (64 to 208 atoms): 89 to 1,607 s each on 16 vCPUs (AMD EPYC, Intel Xeon).", "r²SCAN+rVV10 single point of a slab in our DFT code, 2 runs (208 atoms): 407 to 604 s each on 60 vCPUs (Intel Xeon).", "r²SCAN+rVV10 single point of a slab in our DFT code, 3 runs (64 to 144 atoms): 84 to 191 s each on 16 vCPUs (AMD EPYC)."]}